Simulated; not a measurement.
{"formula": "YMgO(BO3)", "space_group": "Pnma", "property": "Bader charges", "method": {"name": "r²SCAN, with Bader's analysis of the density", "program": "our DFT code", "known_error": "In our tests on over 100 crystals, our DFT code's and VASP's mean charges of an element differed by 0.01 e in the median, and by about 0.3 e at most, in perchlorates, where our DFT code's match a calculation with all the electrons."}, "notes": ["Sites are numbered by element in the order of the structure's list, and are given only where an element's atoms differ by 0.05 e or more.", "A Bader charge is not an oxidation state: in a salt it's usually smaller, and in an alloy it also counts how the atoms share the space.", "Our own script averages the atoms' charges, and gives any maximum of the density on a bond between two like atoms of a non-metal or metalloid to those atoms.", "The remaining notes are on the crystal's structure and ground state.", "The gap in r²SCAN is typically 20 to 30% too narrow, by our tests."], "structure": {"cell": {"a": 9.782, "b": 3.459, "c": 9.491}, "sites": [["Mg", "4c", 0.0884, 0.25, 0.1953], ["Y", "4c", 0.1203, 0.25, 0.5925], ["B", "4c", 0.1764, 0.25, 0.8821], ["O", "4c", 0.0104, 0.25, 0.386], ["O", "4c", 0.0404, 0.25, 0.8436], ["O", "4c", 0.2169, 0.25, 0.0224], ["O", "4c", 0.2732, 0.25, 0.7745]], "relaxed_in": "r²SCAN", "starting_structure": "a guess, made by putting other elements into a known structure and scaling its cell"}, "values": {"mean_charges_e": {"Y": 2.22, "Mg": 1.78, "B": 2.4, "O": -1.6}, "charges_of_unlike_sites_e": {"O1": -1.47, "O2": -1.66, "O3": -1.64, "O4": -1.64}, "mean_basin_volumes_Å3": {"Mg": 5.1, "Y": 12.0, "B": 1.7, "O": 15.4}}, "ground_state": {"method": "r²SCAN", "program": "our DFT code", "energy_above_hull_meV_per_atom": 60, "magnetic_order": "none"}, "run_times": {"this_property": ["Our DFT code, r²SCAN single point with Bader charges (28 atoms, 126 k-points): 15 s on 16 vCPUs (AMD EPYC)."]}}